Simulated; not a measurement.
{"series": "Paramagnetic pairs with Hf on a site of Al in α-Al₂O₃, at the charge 0", "what_changes": "its partner (a small v is a vacancy)", "about": "These values are gathered from the members' own records, and the series may have further members that aren't given here. A pair of members is compared in the methods that have both. The methods disagree on it if two put it in opposite orders, each by more than any stated margin, and it's otherwise too close to tell if one is within that margin. Signs are counted likewise. A percentage is null where the mean size is within the margin. Agreement between methods doesn't show that they're right.", "quantities": [{"quantity": "the principal hyperfine coupling of ²⁷Al, for the shell and along the axis where it's largest in HSE06, in MHz", "methods_and_checks": ["These are calculated by DFT in VASP, in HSE06, a dielectric-dependent PBE0, r²SCAN and PBEsol, all at HSE06's static structure, with no spin–orbit coupling. Even in the hybrids, a small isotropic part can be off by tens of per cent or more for that reason, as each record's tests on radicals show. Each cell has one k-point. For the same spin density a coupling goes as 1/S. Against measured couplings, HSE06's median error in size was 7% for nuclei other than transition-metal guests' own, which passed our check, and 39% for those, which missed it: d³ and d⁵ ions were too small, and the d⁷ and d⁸ ions of Co, Ni and Cu too large."], "members": [{"member": "C_O, S = 1/2", "HSE06": -37.2, "DD-PBE0": -38.3, "r²SCAN": -39.4, "PBEsol": -33.3}, {"member": "Ga_Al, S = 1/2", "note": "never the lowest charge", "HSE06": 13.0, "DD-PBE0": 12.3, "r²SCAN": 13.1, "PBEsol": 16.5}, {"member": "Hf_Al, S = 1", "note": "another state is close", "HSE06": 16.1, "DD-PBE0": 15.7, "r²SCAN": 16.4, "PBEsol": 17.9}, {"member": "La_Al, S = 1/2", "HSE06": 6.17, "DD-PBE0": 5.86, "r²SCAN": 5.96, "PBEsol": 7.89}, {"member": "O_i, S = 1/2", "note": "never the lowest charge", "HSE06": -28.1, "DD-PBE0": -30.4, "r²SCAN": -23.9, "PBEsol": -21.1}, {"member": "Y_Al, S = 1/2", "HSE06": 7.44, "DD-PBE0": 6.93, "r²SCAN": 7.64, "PBEsol": 10.5}, {"member": "v_Al, S = 1", "HSE06": -12.6, "DD-PBE0": -13.0, "r²SCAN": -11.0, "PBEsol": -9.64}, {"member": "v_O, S = 1/2", "HSE06": 223.0, "DD-PBE0": 219.0, "r²SCAN": 240.0, "PBEsol": 233.0}], "agreement": {"margin": 1.0, "all methods": {"on_each_member's_sign": {"agree": 8, "disagree": 0}, "on_each_pair's_order": {"agree": 28, "disagree": 0}}, "DD-PBE0 against HSE06": {"on_each_member's_sign": {"agree": 8, "disagree": 0}, "on_each_pair's_order": {"agree": 28, "disagree": 0}, "mean_difference": -1.21, "mean_absolute_difference_as_percent_of_the_mean_size": 2.8, "mean_absolute_difference_in_changes_between_members_as_percent_of_their_mean_size": 1.8}, "r²SCAN against HSE06": {"on_each_member's_sign": {"agree": 8, "disagree": 0}, "on_each_pair's_order": {"agree": 28, "disagree": 0}, "mean_difference": 2.62, "mean_absolute_difference_as_percent_of_the_mean_size": 7.5, "mean_absolute_difference_in_changes_between_members_as_percent_of_their_mean_size": 7.6}, "PBEsol against HSE06": {"on_each_member's_sign": {"agree": 8, "disagree": 0}, "on_each_pair's_order": {"agree": 28, "disagree": 0}, "mean_difference": 4.24, "mean_absolute_difference_as_percent_of_the_mean_size": 9.9, "mean_absolute_difference_in_changes_between_members_as_percent_of_their_mean_size": 4.1}}}, {"quantity": "the principal hyperfine coupling of ¹⁷O, for the shell and along the axis where it's largest in HSE06, in MHz", "methods_and_checks": ["These are calculated by DFT in VASP, in HSE06, a dielectric-dependent PBE0, r²SCAN and PBEsol, all at HSE06's static structure, with no spin–orbit coupling. Even in the hybrids, a small isotropic part can be off by tens of per cent or more for that reason, as each record's tests on radicals show. Each cell has one k-point. For the same spin density a coupling goes as 1/S. Against measured couplings, HSE06's median error in size was 7% for nuclei other than transition-metal guests' own, which passed our check, and 39% for those, which missed it: d³ and d⁵ ions were too small, and the d⁷ and d⁸ ions of Co, Ni and Cu too large."], "members": [{"member": "C_O, S = 1/2", "HSE06": -35.5, "DD-PBE0": -36.2, "r²SCAN": -37.8, "PBEsol": -32.8}, {"member": "Ga_Al, S = 1/2", "note": "never the lowest charge", "HSE06": -85.9, "DD-PBE0": -88.1, "r²SCAN": -92.2, "PBEsol": -78.5}, {"member": "Hf_Al, S = 1", "note": "another state is close", "HSE06": 6.84, "DD-PBE0": 6.89, "r²SCAN": 1.93, "PBEsol": 7.18}, {"member": "La_Al, S = 1/2", "HSE06": -9.14, "DD-PBE0": -9.55, "r²SCAN": -13.2, "PBEsol": -6.95}, {"member": "O_i, S = 1/2", "note": "never the lowest charge", "HSE06": -254.0, "DD-PBE0": -262.0, "r²SCAN": -269.0, "PBEsol": -224.0}, {"member": "Y_Al, S = 1/2", "HSE06": -14.2, "DD-PBE0": -14.2, "r²SCAN": -19.6, "PBEsol": -14.1}, {"member": "v_Al, S = 1", "HSE06": -148.0, "DD-PBE0": -156.0, "r²SCAN": -160.0, "PBEsol": -107.0}, {"member": "v_O, S = 1/2", "HSE06": -39.6, "DD-PBE0": -39.8, "r²SCAN": -43.4, "PBEsol": -39.9}], "agreement": {"margin": 1.0, "all methods": {"on_each_member's_sign": {"agree": 8, "disagree": 0}, "on_each_pair's_order": {"agree": 28, "disagree": 0}}, "DD-PBE0 against HSE06": {"on_each_member's_sign": {"agree": 8, "disagree": 0}, "on_each_pair's_order": {"agree": 28, "disagree": 0}, "mean_difference": -2.43, "mean_absolute_difference_as_percent_of_the_mean_size": 3.3, "mean_absolute_difference_in_changes_between_members_as_percent_of_their_mean_size": 3.7}, "r²SCAN against HSE06": {"on_each_member's_sign": {"agree": 8, "disagree": 0}, "on_each_pair's_order": {"agree": 28, "disagree": 0}, "mean_difference": -6.72, "mean_absolute_difference_as_percent_of_the_mean_size": 9.1, "mean_absolute_difference_in_changes_between_members_as_percent_of_their_mean_size": 5.0}, "PBEsol against HSE06": {"on_each_member's_sign": {"agree": 8, "disagree": 0}, "on_each_pair's_order": {"agree": 28, "disagree": 0}, "mean_difference": 10.4, "mean_absolute_difference_as_percent_of_the_mean_size": 14.2, "mean_absolute_difference_in_changes_between_members_as_percent_of_their_mean_size": 16.8}}}]}